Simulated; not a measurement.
{"material": "amorphous Si₅₉La₄₁ oxynitride with 23% N", "family": "silicate, aluminate and oxynitride glasses", "design": {"Al": 0, "Mg": 0, "Sr": 0, "La": 41, "Y": 0, "Sc": 0, "Ta": 0, "Ti": 0, "nitrogen": 23}, "nominal_atomic_percent": {"Si": 22.61, "La": 15.71, "O": 47.5, "N": 14.19}, "method": "One small cell of this glass, which a learned potential quenched from the melt. r²SCAN in the DFT code relaxed the atoms without spin, in a cell whose volume the potential had set, and HSE06 was run on the result. A gap lies between a cell's highest filled and lowest empty levels at Γ, so tail and defect states count. The formation energy is from the elements' crystals and O₂ and N₂ molecules, with no correction. The quench is many orders of magnitude faster than any real melt's, and the glass has no hydrogen or pores, so a deposited film may be denser or lighter. This composition may crystallise, unmix or lose nitrogen when it is really melted.", "check_against_measurements": "None of these values has been checked against measurements.", "atoms_in_the_cell": {"La": 13, "N": 11, "O": 39, "Si": 18}, "shows_crystalline_order": false, "formation_energy_ev_per_atom": -2.852, "r2scan_gap_ev": 3.411, "hse06_gap_ev": 4.641, "relaxation": {"converged": true, "steps": 8, "energy_change_ev": -0.143, "largest_force_left_ev_per_angstrom": 0.025}, "structure_from_the_learned_potential": {"cubic_cell_side_angstrom": 10.512, "positions_angstrom": {"La": [[10.125, 7.826, 2.19], [3.489, 9.415, 1.36], [6.502, 6.673, 0.528], [5.952, 6.815, 4.596], [10.353, 6.861, 5.718], [2.373, 6.357, 10.313], [0.548, 9.902, 9.636], [1.857, 0.374, 5.486], [9.416, 1.642, 2.494], [10.15, 3.841, 8.622], [6.395, 1.28, 5.808], [6.244, 4.246, 8.17], [5.766, 3.014, 1.393]], "N": [[8.09, 10.041, 6.358], [3.804, 2.837, 2.887], [5.233, 0.652, 2.332], [1.022, 2.579, 6.532], [2.982, 1.22, 7.727], [8.315, 10.322, 9.235], [8.776, 7.953, 10.5], [3.655, 5.992, 4.636], [1.978, 3.405, 9.095], [8.204, 5.553, 4.461], [7.659, 0.182, 3.669]], "O": [[3.455, 3.91, 6.77], [2.075, 0.678, 0.062], [9.053, 4.914, 6.847], [4.262, 1.044, 4.959], [5.724, 8.677, 3.305], [9.429, 3.114, 4.924], [10.004, 1.776, 10.0], [6.99, 3.503, 5.896], [9.045, 8.35, 4.365], [9.503, 10.088, 1.218], [5.613, 1.805, 7.982], [1.339, 7.253, 3.686], [2.109, 5.043, 2.47], [5.474, 4.744, 10.316], [4.689, 10.18, 9.329], [1.385, 8.355, 0.787], [8.058, 2.642, 8.571], [8.812, 5.885, 1.803], [4.588, 7.669, 9.833], [7.582, 1.635, 0.547], [2.672, 0.23, 3.144], [5.194, 5.815, 6.713], [4.122, 8.568, 7.264], [0.859, 4.964, 5.214], [7.915, 5.802, 9.2], [4.071, 2.08, 10.146], [7.928, 3.454, 2.571], [0.051, 6.168, 9.305], [2.597, 6.358, 7.188], [3.489, 7.101, 2.054], [6.561, 8.58, 8.222], [2.075, 8.246, 8.864], [1.528, 8.689, 6.359], [1.139, 2.799, 3.705], [6.342, 5.491, 2.571], [1.715, 2.962, 1.16], [6.908, 9.409, 1.181], [9.09, 7.979, 7.9], [10.165, 0.225, 4.479]], "Si": [[4.328, 1.174, 8.724], [2.401, 2.815, 7.517], [3.659, 5.464, 6.233], [8.377, 4.264, 5.518], [2.678, 6.38, 3.313], [6.424, 10.028, 2.709], [4.997, 8.717, 8.655], [3.997, 1.214, 3.348], [8.011, 9.295, 7.839], [0.54, 3.408, 5.163], [9.104, 6.909, 9.24], [8.273, 9.512, 0.287], [8.757, 9.92, 4.77], [2.38, 2.282, 10.327], [8.411, 1.511, 9.676], [7.934, 5.054, 2.869], [2.57, 7.997, 7.366], [2.28, 3.424, 2.631]]}}, "structure_relaxed_by_dft": {"cubic_cell_side_angstrom": 10.512, "positions_angstrom": {"La": [[10.072, 7.791, 2.213], [3.508, 9.45, 1.375], [6.507, 6.655, 0.573], [5.938, 6.78, 4.615], [10.337, 6.866, 5.734], [2.37, 6.426, 10.294], [0.525, 9.892, 9.634], [1.904, 0.393, 5.477], [9.443, 1.634, 2.523], [10.15, 3.825, 8.618], [6.397, 1.303, 5.808], [6.267, 4.263, 8.177], [5.784, 3.003, 1.418]], "N": [[8.131, 10.076, 6.362], [3.808, 2.849, 2.925], [5.231, 0.633, 2.343], [1.023, 2.577, 6.523], [3.007, 1.206, 7.703], [8.289, 10.317, 9.25], [8.726, 7.944, 0.005], [3.643, 5.983, 4.629], [1.968, 3.368, 9.089], [8.242, 5.559, 4.444], [7.674, 0.199, 3.69]], "O": [[3.432, 3.92, 6.782], [2.068, 0.658, 0.066], [9.031, 4.92, 6.848], [4.271, 1.018, 4.96], [5.763, 8.67, 3.34], [9.428, 3.11, 4.934], [10.028, 1.726, 9.938], [6.979, 3.523, 5.855], [9.055, 8.364, 4.372], [9.495, 10.074, 1.227], [5.643, 1.806, 8.014], [1.324, 7.245, 3.664], [2.104, 5.04, 2.462], [5.527, 4.714, 10.333], [4.681, 10.178, 9.315], [1.366, 8.312, 0.768], [8.072, 2.656, 8.598], [8.737, 5.88, 1.766], [4.623, 7.666, 9.793], [7.64, 1.639, 0.572], [2.682, 0.244, 3.127], [5.158, 5.835, 6.734], [4.107, 8.588, 7.234], [0.862, 4.97, 5.211], [7.889, 5.815, 9.195], [4.06, 2.078, 10.141], [7.962, 3.436, 2.59], [0.022, 6.179, 9.314], [2.573, 6.38, 7.176], [3.492, 7.106, 2.053], [6.53, 8.621, 8.129], [2.091, 8.267, 8.844], [1.53, 8.707, 6.334], [1.135, 2.816, 3.706], [6.32, 5.425, 2.593], [1.734, 2.929, 1.171], [6.902, 9.404, 1.211], [9.076, 7.987, 7.908], [10.191, 0.228, 4.477]], "Si": [[4.339, 1.181, 8.723], [2.402, 2.796, 7.511], [3.635, 5.465, 6.231], [8.378, 4.269, 5.509], [2.668, 6.377, 3.307], [6.437, 10.028, 2.737], [4.986, 8.729, 8.621], [4.01, 1.226, 3.355], [8.007, 9.314, 7.83], [0.534, 3.42, 5.162], [9.077, 6.919, 9.247], [8.252, 9.516, 0.3], [8.783, 9.933, 4.776], [2.376, 2.262, 10.325], [8.422, 1.51, 9.68], [7.922, 5.035, 2.872], [2.571, 8.016, 7.337], [2.286, 3.422, 2.635]]}}, "run_times": ["a learned potential's quench at 7 K/ps in LAMMPS, 4 melts to a run, 4 runs (399 to 402 atoms): 4,103 to 4,413 s each on 4 vCPUs (AMD EPYC).", "a learned potential's quench of 6 small cells in LAMMPS (81 atoms): 210 s on 4 vCPUs (AMD EPYC).", "r²SCAN relaxation, 6 runs (78 to 81 atoms): 58 to 83 s each on 16 vCPUs (Intel Xeon).", "r²SCAN single point, 6 runs (78 to 81 atoms): 7 to 13 s each on 16 vCPUs (Intel Xeon).", "HSE06 single point, 6 runs (78 to 81 atoms): 17 to 31 s each on 16 vCPUs (Intel Xeon)."]}